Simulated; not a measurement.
{"formula": "TlCu6O8Br", "space_group": "Fm-3m", "property": "plasma frequency and Fermi velocity", "method": {"name": "r²SCAN", "program": "The DFT code and BoltzTraP2 26.3.1", "known_error": "In our tests on 28 metals, its plasma frequencies missed the measured ones by 13% in the median and were mostly too high, most of all in the magnets Fe and FeSn, at 1.7 and 2.6 times the measured."}, "notes": ["BoltzTraP2 interpolated the bands from 428 irreducible k-points. The sums over the Fermi surface are at 300 K, without spin–orbit coupling, averaged over magnetic domains. The plasma frequency is Drude's, unscreened. All electrons are taken to have one mean free path λ, which isn't calculated. Correlations that make electrons heavier are left out.", "These are the figures of the magnetic order that is given, and can change much with that order.", "The remaining notes are on the crystal's structure and ground state.", "Without a U, r²SCAN can turn an insulating oxide or halide with moments into a metal.", "r²SCAN can give a metal moments that are too large, or that the real one lacks, and can choose the wrong order."], "caution": "The crystal's structure or ground state is in some doubt; see the notes after the results.", "structure": {"cell": {"a": 9.191}, "sites": [["Tl", "4a", 0, 0, 0], ["Cu", "24d", 0, 0.25, 0.25], ["Br", "4b", 0.5, 0.5, 0.5], ["O", "32f", 0.1453, 0.1453, 0.1453]], "relaxed_in": "r²SCAN", "starting_structure": "a guess, made by putting other elements into a structure that a learned potential had relaxed, and scaling its cell"}, "values": {"plasma_frequency_eV": 1.33, "rms_fermi_velocity_1e5_m_per_s": 2.38, "resistivity_times_mean_free_path_1e-16_ohm_m2": 68.9, "spin_polarisation_of_current_percent": 91}, "ground_state": {"method": "r²SCAN", "program": "dft", "energy_above_hull_meV_per_atom": 0, "magnetic_order": "ferrimagnetic", "kind_of_order_is_decided_in_this_method": false}, "notes_on_the_results": {"notes": ["The mean plasma frequency is 1.30 eV for the majority spin and 0.29 eV for the minority spin, which add in squares. In these sums the two spins have 0.13 and 0.01 states per eV and atom, with root-mean-square velocities of 2.45 and 1.67 × 10⁵ m/s. With one relaxation time, the current's spin polarisation is 91%, in favour of the majority spin.", "The remaining notes are on the crystal's structure and ground state.", "The magnetic order is undecided, since the lowest states are too close to rank with confidence.", "In its magnetic order, a distortion strains the crystal by up to 0.4% and shifts atoms by up to 0.03 Å, which is averaged out in the structure that is given."]}, "run_times": {"this_property": ["r²SCAN single point with band energies, 5 runs (16 atoms, 8×8×8 k-mesh, spin-polarised): from 34 s (bands at 64 k-points) to 63 s (bands at 428 k-points) on 16 vCPUs (Intel Xeon), summing to 4.0 min.", "BoltzTraP2, band interpolation and Boltzmann transport, 3 runs (16 atoms, 8 bands): from 3 s (64 irreducible k-points) to 4 s (428 irreducible k-points) on 4 vCPUs (AMD EPYC), summing to 10 s.", "Together these used 64 vCPU-minutes."]}}